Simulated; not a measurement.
{"series": "Adsorption of the hydrides of Si, P, S and Cl on GaAs(100)-(2×2), ending in As dimers with one H each", "what_changes": "the element", "about": "These values are gathered from the members' own records, and the series may have further members that aren't given here. A pair of members is compared in the methods that have both. The methods disagree on it if two put it in opposite orders, each by more than any stated margin, and it's otherwise too close to tell if one is within that margin. Signs are counted likewise. A percentage is null where the mean size is within the margin. Agreement between methods doesn't show that they're right.", "quantities": [{"quantity": "adsorption energy, in eV", "methods_and_checks": ["Plane-wave PAW DFT, with one adsorbate in a periodic slab's cell. A learned potential proposed the poses, r²SCAN+rVV10 relaxed the best, and the other functionals took its lowest structure, which they relaxed again on metals and left as it was elsewhere, so another form may be lower in them. Each value is for the lowest structure found in which the adsorbate stays whole, counted from the clean slab and the free adsorbate, and is negative for binding. A member that reacted in every start, or in effect in its lowest structure, is missing. Reactions weren't searched for and no barrier was calculated, so a member with no remark on a lower product may be only metastable too. Members can also differ in their cell, as each one's coverage shows, and unlike surfaces in their slab's thickness and in how fully they're ended."], "members": [{"member": "SiH4", "note": "0.8 per nm²; no bond to the surface; its class is unchecked against measurements", "r²SCAN+rVV10": -0.25, "rev-vdW-DF2": -0.23, "RPBE-D3": -0.26, "HSE06-D3": -0.38, "ωB97M-V": -0.32}, {"member": "PH3", "note": "0.8 per nm²; no bond to the surface; its class is unchecked against measurements", "r²SCAN+rVV10": -0.3, "rev-vdW-DF2": -0.27, "RPBE-D3": -0.27, "HSE06-D3": -0.43, "ωB97M-V": -0.37}, {"member": "H2S", "note": "0.8 per nm²; no bond to the surface; its class is unchecked against measurements", "r²SCAN+rVV10": -0.31, "rev-vdW-DF2": -0.27, "RPBE-D3": -0.3, "HSE06-D3": -0.4, "ωB97M-V": -0.35}, {"member": "HCl", "note": "0.8 per nm²; no bond to the surface; its class is unchecked against measurements", "r²SCAN+rVV10": -0.33, "rev-vdW-DF2": -0.28, "RPBE-D3": -0.3, "HSE06-D3": -0.38, "ωB97M-V": -0.32}], "agreement": {"margin": 0.05, "all methods": {"on_each_member's_sign": {"agree": 4, "disagree": 0}, "on_each_pair's_order": {"agree": 0, "disagree": 0, "too_close_to_tell": 6}}, "rev-vdW-DF2 against r²SCAN+rVV10": {"on_each_member's_sign": {"agree": 4, "disagree": 0}, "on_each_pair's_order": {"agree": 0, "disagree": 0, "too_close_to_tell": 6}, "mean_difference": 0.035, "mean_absolute_difference_as_percent_of_the_mean_size": 11.8, "mean_absolute_difference_in_changes_between_members_as_percent_of_their_mean_size": null}, "RPBE-D3 against r²SCAN+rVV10": {"on_each_member's_sign": {"agree": 4, "disagree": 0}, "on_each_pair's_order": {"agree": 0, "disagree": 0, "too_close_to_tell": 6}, "mean_difference": 0.015, "mean_absolute_difference_as_percent_of_the_mean_size": 6.7, "mean_absolute_difference_in_changes_between_members_as_percent_of_their_mean_size": null}, "HSE06-D3 against r²SCAN+rVV10": {"on_each_member's_sign": {"agree": 4, "disagree": 0}, "on_each_pair's_order": {"agree": 0, "disagree": 0, "too_close_to_tell": 6}, "mean_difference": -0.1, "mean_absolute_difference_as_percent_of_the_mean_size": 33.6, "mean_absolute_difference_in_changes_between_members_as_percent_of_their_mean_size": null}, "ωB97M-V against r²SCAN+rVV10": {"on_each_member's_sign": {"agree": 4, "disagree": 0}, "on_each_pair's_order": {"agree": 0, "disagree": 0, "too_close_to_tell": 6}, "mean_difference": -0.0425, "mean_absolute_difference_as_percent_of_the_mean_size": 16.0, "mean_absolute_difference_in_changes_between_members_as_percent_of_their_mean_size": null}}}]}